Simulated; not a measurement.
{"title": "Au dissolved in ordered TiTaN₂", "series": ["Au in conducting nitrides, between the sites", "Au in conducting nitrides, on a metal's site", "Au in conducting nitrides, on a non-metal's site", "Guests in ordered TiTaN₂, between the sites", "Guests in ordered TiTaN₂, on the N site", "Guests in ordered TiTaN₂, on the Ta site", "Guests in ordered TiTaN₂, on the Ti site"], "method": "Plane-wave PAW DFT in our DFT code, in a neutral periodic cell of the ideal crystal, of fixed size, at 0 K, with no zero-point energy or spin–orbit coupling. The learned potential PET-OMat-S 1.0 proposed starting structures, and gives none of the values. r²SCAN relaxed them with quicker settings: a 2×2×2 k-mesh, a smearing of 0.2 eV, coarser grids, larger cores for a host's late metals, and plane waves that fade out around 390 eV. r²SCAN's energies are single points at those structures, on a 6×6×6 mesh (interpolated from a coarser one) with that cutoff at 510 eV and a search for lower electronic and magnetic states, and are extrapolated from a smearing of 0.1 eV to none. PBEsol, RPBE and optB86b-vdW gave single points on the coarse mesh, with spin only where r²SCAN has moments and with those structures stretched to each one's own lattice, and take r²SCAN's correction for the mesh. Tantalum has 13 valence electrons.", "definitions": "A solution energy is that of putting one guest atom in the crystal, and is positive where that costs energy. The guest comes from face-centred cubic Au. A removed host atom joins its own pure element (hexagonal close-packed Ti; body-centred cubic Ta; N₂ gas), so energies for different sites aren't for one equilibrium. A relaxation volume is by how much the defect would swell the crystal at a fixed shape (which the bulk modulus also assumes), from the cell's pressure. The strain energy is roughly what that swelling would take off the solution energy, and hasn't been taken off.", "known_errors": "These solution energies haven't been checked against measurements. In tests, a final mesh 1.6 times as dense moved 9 solution energies by 0.03 eV on average (0.9% of their size, and 0.06 eV at most). Cells of twice the size moved 15 solution energies by 0.05 eV on average (1.4% of their size, and 0.19 eV at most). VASP in our DFT code's place moved 9 solution energies by 0.01 eV on average (0.3% of their size, and 0.03 eV at most).", "host": {"name": "ordered TiTaN₂", "structure": "rock salt with its two metals in the γ-LiFeO₂ order, as a model of the random alloy", "space_group": "I4_1/amd (141)", "r²SCAN lattice constants, Å": [4.319, 4.319, 8.647], "r²SCAN bulk modulus, GPa": 322, "supercell": "128 sites, at least 12.22 Å from their images", "formation energy, eV per atom": {"r²SCAN": -1.5, "PBEsol": -1.53, "RPBE": -1.12, "optB86b-vdW": -1.53}, "r²SCAN mean Bader charges, e": {"Ti": 1.74, "Ta": 2.06, "N": -1.9}}, "sites": {"on the Ti site": {"solution energy, eV": {"against pure Ti": {"r²SCAN": 7.2, "PBEsol": 7.65, "RPBE": 6.94, "optB86b-vdW": 7.45}}, "agreement": "r²SCAN, PBEsol, RPBE and optB86b-vdW put it from 6.94 to 7.65 eV, a spread of 10% of r²SCAN's value.", "in r²SCAN": {"guest's nearest atoms' distances, Å": {"N": [2.11, 2.2, 2.4, 2.41, 2.55, 2.6]}, "guest's Bader charge, e": 0.28, "guest's Bader volume, Å³": 15.1, "guest's moment, μB": 0.0, "relaxation volume, Å³": 9.3, "those distances in the perfect crystal, Å": {"N": [2.14, 2.14, 2.16, 2.16, 2.16, 2.16]}, "guest's distance from the site, Å": 0.45, "largest move of a host atom, Å": 0.32, "strain energy of the fixed cell, eV": 0.07, "atoms around the guest (x y z from it, Å)": "N 2.09 -0.01 0.30; N -0.47 -0.01 -2.14; N -0.44 2.34 0.26; N -0.44 -2.35 0.26; N -0.44 0.00 2.52; N -2.59 0.00 0.26; Ti 1.89 -0.01 -2.04; Ta 1.78 2.24 0.31; Ta 1.78 -2.25 0.31; Ta 1.70 -0.01 2.41; Ta -0.41 2.24 -1.99; Ta -0.41 -2.25 -1.99; Ti -2.59 -0.01 -1.83; Ti -0.33 2.16 2.39; Ti -0.33 -2.16 2.39; N 1.74 2.10 -1.88; N 1.74 -2.11 -1.88; Ta -2.58 2.14 0.21; Ta -2.58 -2.14 0.22"}}, "on the Ta site": {"solution energy, eV": {"against pure Ta": {"r²SCAN": 5.56, "PBEsol": 6.26, "RPBE": 5.47, "optB86b-vdW": 5.99}}, "agreement": "r²SCAN, PBEsol, RPBE and optB86b-vdW put it from 5.47 to 6.26 eV, a spread of 14% of r²SCAN's value.", "in r²SCAN": {"guest's nearest atoms' distances, Å": {"N": [2.09, 2.14, 2.38, 2.45, 2.6, 2.61]}, "guest's Bader charge, e": 0.28, "guest's Bader volume, Å³": 15.2, "guest's moment, μB": 0.0, "relaxation volume, Å³": 8.0, "those distances in the perfect crystal, Å": {"N": [2.16, 2.16, 2.16, 2.16, 2.19, 2.19]}, "guest's distance from the site, Å": 0.5, "largest move of a host atom, Å": 0.31, "strain energy of the fixed cell, eV": 0.05, "atoms around the guest (x y z from it, Å)": "N -2.04 0.45 -0.09; N 0.50 -2.08 -0.05; N 0.44 0.36 2.31; N 0.43 0.34 -2.39; N 0.43 2.56 -0.06; N 2.58 0.34 -0.05; Ti -1.84 -2.01 -0.10; Ti -1.78 0.32 2.18; Ta 0.42 -1.83 2.20; Ta -1.72 0.41 -2.31; Ti 0.36 -1.85 -2.23; Ti -1.66 2.49 -0.03; Ti 2.58 -1.75 -0.06; N -1.73 -1.80 2.00; Ta 0.40 2.47 2.08; Ti 2.56 0.31 2.01; Ti 0.36 2.45 -2.15; N -1.76 -1.77 -2.15; Ta 2.54 0.33 -2.17; Ti 2.50 2.42 -0.06"}}, "on the N site": {"solution energy, eV": {"against pure N": {"r²SCAN": 7.52, "PBEsol": 7.63, "RPBE": 6.66, "optB86b-vdW": 7.48}}, "agreement": "r²SCAN, PBEsol, RPBE and optB86b-vdW put it from 6.66 to 7.63 eV, a spread of 13% of r²SCAN's value.", "in r²SCAN": {"guest's nearest atoms' distances, Å": {"Ti": [2.38, 2.46, 2.46], "Ta": [2.48, 2.48, 2.57], "N": [2.91, 2.92, 2.97, 2.97, 3.05, 3.05, 3.06, 3.06]}, "guest's Bader charge, e": -1.05, "guest's Bader volume, Å³": 18.3, "guest's moment, μB": 0.0, "relaxation volume, Å³": 17.5, "those distances in the perfect crystal, Å": {"Ti": [2.14, 2.16, 2.16], "Ta": [2.16, 2.16, 2.19]}, "guest's distance from the site, Å": 0.12, "largest move of a host atom, Å": 0.37, "strain energy of the fixed cell, eV": 0.24, "atoms around the guest (x y z from it, Å)": "Ti 0.00 -0.01 2.38; Ti -0.01 2.44 -0.24; Ti 0.01 -2.45 -0.23; Ta 2.47 0.00 -0.26; Ta -2.47 -0.02 -0.26; Ta 0.00 -0.01 -2.57; N 0.00 2.13 1.98; N 0.00 -2.14 1.98; N 2.17 -0.01 2.02; N -2.17 0.00 2.02; N 2.17 2.15 -0.14; N -2.17 2.14 -0.14; N 2.17 -2.15 -0.14; N -2.17 -2.16 -0.14; N 0.00 2.15 -2.29; N 0.00 -2.16 -2.29; N 2.15 0.00 -2.36; N -2.15 0.00 -2.36"}}, "added, as an interstitial": {"solution energy, eV": {"r²SCAN": 10.31, "PBEsol": 10.66, "RPBE": 9.87, "optB86b-vdW": 10.38}, "agreement": "r²SCAN, PBEsol, RPBE and optB86b-vdW put it from 9.87 to 10.66 eV, a spread of 8% of r²SCAN's value.", "in r²SCAN": {"form": "The guest is on a site of N, 0.23 Å from its centre. Empty or shared site: N (2.8 Å from the guest). An atom of N (2.6 Å from the guest) lies off the sites, 1.36 Å from an atom of N. An atom of N (3.1 Å from the guest) lies off the sites, 1.36 Å from an atom of N.", "guest's nearest atoms' distances, Å": {"Ti": [2.42, 2.44, 2.49], "Ta": [2.49, 2.55, 2.6], "N": [2.63, 2.9, 2.92, 2.93, 3.08, 3.1, 3.11, 3.12]}, "guest's Bader charge, e": -1.04, "guest's Bader volume, Å³": 18.5, "guest's moment, μB": 0.0, "relaxation volume, Å³": 28.8, "atoms around the guest (x y z from it, Å)": "Ti -0.46 0.16 -2.37; Ti -0.14 -2.42 0.31; Ta 2.44 0.17 0.44; Ti -0.15 2.47 0.25; Ta -2.53 0.08 0.30; Ta -0.17 0.08 2.60; N 1.43 -0.37 -2.17; N 2.07 -2.03 0.19; N -0.07 2.19 -1.93; N -0.23 -2.18 -1.95; N 2.09 2.25 0.29; N 2.49 0.40 -1.80; N -2.28 -2.10 0.21; N -2.43 0.03 -1.96; N -0.11 -2.09 2.37; N -2.28 2.21 0.19; N 2.01 0.04 2.48; N -0.11 2.24 2.33; N -2.27 0.05 2.41", "strain energy of the fixed cell, eV": 0.65}}}, "run_times": ["r²SCAN relaxation of the perfect supercell, in our DFT code (128 atoms): 82 s on 16 vCPUs (AMD EPYC).", "r²SCAN single points at the full cutoff, on the fine mesh with a search for lower electronic states, and on the coarse mesh, in our DFT code, 10 runs (128 to 129 atoms): 638 to 2,160 s each on 32 vCPUs (AMD EPYC, Intel Xeon).", "single points in PBEsol, RPBE, optB86b-vdW, in our DFT code, 5 runs (128 to 129 atoms): 118 to 1,240 s each on 8 vCPUs (AMD EPYC, AMD EPYC 9755, Intel Xeon).", "relaxations of a reference crystal or molecule in each functional, in our DFT code, 10 runs (1 to 8 atoms): 5 to 110 s each on 8 vCPUs (AMD EPYC, Intel Xeon).", "a search for single sites' forms with the learned potential PET-OMat-S 1.0, which only proposes structures, 3 runs (128 atoms): 109 to 172 s each on 4 vCPUs (AMD EPYC).", "r²SCAN relaxations of one site, in our DFT code, 3 runs (128 atoms): 176 to 470 s each on 8 vCPUs (AMD EPYC, Intel Xeon).", "a search for forms and paths with the learned potential PET-OMat-S 1.0, which only proposes structures (129 atoms): 3,569 s on 8 vCPUs (AMD EPYC).", "a stretch of the search for the lowest path, which is many r²SCAN relaxations and elastic bands, in our DFT code, 6 runs (129 atoms): 5 to 4,539 s each on 16 vCPUs (AMD EPYC, Intel Xeon)."]}